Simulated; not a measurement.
{"formula": "MgSiF6", "space_group": "Fm-3m", "property": "Bader charges", "method": {"name": "r²SCAN, with Bader's analysis of the density", "program": "our DFT code", "known_error": "In our tests on over 100 crystals, our DFT code's and VASP's mean charges of an element differed by 0.01 e in the median, and by about 0.3 e at most, in perchlorates, where our DFT code's match a calculation with all the electrons."}, "notes": ["A Bader charge is not an oxidation state: in a salt it's usually smaller, and in an alloy it also counts how the atoms share the space.", "Our own script averages the atoms' charges, and gives any maximum of the density on a bond between two like atoms of a non-metal or metalloid to those atoms.", "The remaining notes are on the crystal's structure and ground state.", "The gap of a halide in r²SCAN is typically 25 to 35% too narrow, by our tests."], "caution": "The crystal's structure or ground state is in some doubt; see the notes after the results.", "values": {"mean_charges_e": {"Mg": 1.82, "Si": 3.44, "F": -0.88}, "mean_basin_volumes_Å3": {"Mg": 4.5, "Si": 2.3, "F": 14.3}}, "structure": {"cell": {"a": 7.315}, "sites": [["Mg", "4a", 0, 0, 0], ["Si", "4b", 0.5, 0.5, 0.5], ["F", "24e", 0.2694, 0, 0]], "relaxed_in": "r²SCAN", "starting_structure": "a guess, made by putting other elements into a structure that a learned potential had relaxed, and scaling its cell"}, "ground_state": {"method": "r²SCAN", "program": "our DFT code", "energy_above_hull_meV_per_atom": 9, "magnetic_order": "none"}, "notes_on_the_results": {"notes": ["The basins leave out 5% of the cell, where the density is under 0.001 electrons per bohr³.", "The remaining notes are on the crystal's structure and ground state.", "The crystal lies 9 meV per atom above another structure of this formula, one built by analogy with a form of MgSnF₆, in space group R-3."]}, "run_times": {"this_property": ["Our DFT code, r²SCAN single point with Bader charges (8 atoms, 7×7×7 k-mesh): 6 s on 4 vCPUs (AMD EPYC)."]}}